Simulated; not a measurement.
{"series": "The wires of Ni2Si (δ phase) along [010]", "what_changes": "the diameter, and with it the cross-section's shape and any surplus element", "about": "These values are gathered from the members' own records, and the series may have further members that aren't given here. A pair of members is compared in the methods that have both. The methods disagree on it if two put it in opposite orders, each by more than any stated margin, and it's otherwise too close to tell if one is within that margin. Signs are counted likewise. A percentage is null where the mean size is within the margin. Agreement between methods doesn't show that they're right.", "quantities": [{"quantity": "the ballistic conductance per area along [010], in 1/(fΩ m²)", "methods_and_checks": ["Plane-wave DFT in VASP, for perfect, free-standing cuts through the crystal, relaxed in r²SCAN in their shortest repeat, and scaled to each other method's lattice. Sizes are nominal. The ballistic conductance counts the open channels at 300 K, and isn't a resistivity. It hasn't been checked against measurements."], "members": [{"member": "0.47 nm, of Ni4Si2", "r²SCAN": 1.79, "PBEsol": 1.8, "RPBE": 1.72}, {"member": "0.57 nm, of Ni6Si3", "note": "It has moments in r²SCAN, unlike the bulk in these runs. r²SCAN tends to overestimate a metal's moments, so they may be too large or spurious. The methods differ by over half on the largest moment, which is part of their spread. In r²SCAN two starts ended in different states of the spins, and this is the lowest that we found.", "r²SCAN": 0.715, "PBEsol": 0.824, "RPBE": 0.622}, {"member": "0.81 nm, of Ni12Si6", "note": "An atom moved by 0.7 Å from the ideal cut, so this has partly rebuilt itself, and may no longer have the named faces or the crystal's packing.", "r²SCAN": 0.664, "PBEsol": 0.673, "RPBE": 0.619}, {"member": "1.05 nm, of Ni20Si10", "note": "It has moments in r²SCAN, unlike the bulk in these runs. r²SCAN tends to overestimate a metal's moments, so they may be too large or spurious. The methods differ by over half on the largest moment, which is part of their spread. Its moments gain only 10 meV, on few k-points, and weren't checked on denser ones, which removed some such gains in other wires.", "r²SCAN": 0.536, "PBEsol": 0.6, "RPBE": 0.581}], "agreement": {"margin": 0.02, "all methods": {"on_each_member's_sign": {"agree": 4, "disagree": 0}, "on_each_pair's_order": {"agree": 5, "disagree": 0, "too_close_to_tell": 1}}, "PBEsol against r²SCAN": {"on_each_member's_sign": {"agree": 4, "disagree": 0}, "on_each_pair's_order": {"agree": 6, "disagree": 0}, "mean_difference": 0.048, "mean_absolute_difference_as_percent_of_the_mean_size": 5.2, "mean_absolute_difference_in_changes_between_members_as_percent_of_their_mean_size": 9.3}, "RPBE against r²SCAN": {"on_each_member's_sign": {"agree": 4, "disagree": 0}, "on_each_pair's_order": {"agree": 5, "disagree": 0, "too_close_to_tell": 1}, "mean_difference": -0.0408, "mean_absolute_difference_as_percent_of_the_mean_size": 6.8, "mean_absolute_difference_in_changes_between_members_as_percent_of_their_mean_size": 11.5}}}, {"quantity": "the excess energy over the bulk and any surplus element, for the nominal surface, in J/m²", "methods_and_checks": ["Plane-wave DFT in VASP, for perfect, free-standing cuts through the crystal, relaxed in r²SCAN in their shortest repeat, and scaled to each other method's lattice. Sizes are nominal. The ballistic conductance counts the open channels at 300 K, and isn't a resistivity. It hasn't been checked against measurements."], "members": [{"member": "0.47 nm, of Ni4Si2", "r²SCAN": 2.39, "PBEsol": 2.5, "RPBE": 1.83}, {"member": "0.57 nm, of Ni6Si3", "note": "It has moments in r²SCAN, unlike the bulk in these runs. r²SCAN tends to overestimate a metal's moments, so they may be too large or spurious. The methods differ by over half on the largest moment, which is part of their spread. In r²SCAN two starts ended in different states of the spins, and this is the lowest that we found.", "r²SCAN": 2.42, "PBEsol": 2.56, "RPBE": 1.92}, {"member": "0.81 nm, of Ni12Si6", "note": "An atom moved by 0.7 Å from the ideal cut, so this has partly rebuilt itself, and may no longer have the named faces or the crystal's packing.", "r²SCAN": 2.31, "PBEsol": 2.46, "RPBE": 1.83}, {"member": "1.05 nm, of Ni20Si10", "note": "It has moments in r²SCAN, unlike the bulk in these runs. r²SCAN tends to overestimate a metal's moments, so they may be too large or spurious. The methods differ by over half on the largest moment, which is part of their spread. Its moments gain only 10 meV, on few k-points, and weren't checked on denser ones, which removed some such gains in other wires.", "r²SCAN": 2.37, "PBEsol": 2.5, "RPBE": 1.88}], "agreement": {"margin": 0.03, "all methods": {"on_each_member's_sign": {"agree": 4, "disagree": 0}, "on_each_pair's_order": {"agree": 3, "disagree": 0, "too_close_to_tell": 3}}, "PBEsol against r²SCAN": {"on_each_member's_sign": {"agree": 4, "disagree": 0}, "on_each_pair's_order": {"agree": 4, "disagree": 0, "too_close_to_tell": 2}, "mean_difference": 0.132, "mean_absolute_difference_as_percent_of_the_mean_size": 5.6, "mean_absolute_difference_in_changes_between_members_as_percent_of_their_mean_size": 37.1}, "RPBE against r²SCAN": {"on_each_member's_sign": {"agree": 4, "disagree": 0}, "on_each_pair's_order": {"agree": 3, "disagree": 0, "too_close_to_tell": 3}, "mean_difference": -0.508, "mean_absolute_difference_as_percent_of_the_mean_size": 21.4, "mean_absolute_difference_in_changes_between_members_as_percent_of_their_mean_size": 71.4}}}]}